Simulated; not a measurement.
{"reaction": "Hf(CH3O)(MeCp)2(CH3) + B(OH)(OSiH3)2 → Hf(OB(OSiH3)2)(MeCp)2(CH3) + CH3OH", "site": "B(OH)(OSiH3)2 stands for boron's hydroxyl. The surface is silica.", "what": "Exchange. It breaks Hf–O and H–O, and makes Hf–O and H–O.", "abbreviations": {"MeCp": "methylcyclopentadienyl, C6H7"}, "about": "In area-selective deposition, unwanted growth often starts at a few sites or flaws of the surface that should stay bare. This is one first reaction at such a site, of a precursor, a fragment of one, an inhibitor, a co-reactant or a by-product. The second reactant is a small molecule that stands for one site of a surface, and its other groups only cap the bonds that would go on into the solid. It's free in the gas, so it lacks the solid's stiffness, crowding and neighbouring sites, and a cap that bends round and binds can set a value or a trend. Each molecule is taken as a monomer, though some dimerise, as many of Al's do. The entropies and rates are those of two free molecules, so they don't give a chance of sticking to a surface. The reaction was listed by rule, so the same pair may react faster in another way, and its molecules may never have been made. A complex may be held by a cap, and needn't be the lowest. Formulas show which atoms were joined at the start, and no multiple bonds.", "method": {"program": "PySCF 2.15.1, in Gaussian basis sets with density fitting. Elements beyond Kr have scalar-relativistic core potentials, and lighter ones no relativity.", "search": "The learned potential OrbMol-v2 searched each molecule's shapes, conformers and spins. It sought the path from random guesses with the bonds half made, and by drawing the free molecules together, and followed each saddle down on both sides. Isomers of one complex are taken to interconvert freely.", "structures": "The lowest few forms of each molecule and the lowest path's saddles were relaxed in ωB97X-D3(BJ), in def2-TZVP with def2-SVP on C and H. So were that path's intermediates, and the reactants' complex and the deepest one where the potential binds them by over 34 kJ/mol, in one whole spin. That functional also gave the harmonic vibrations (by finite differences), the dipoles, the Mayer bond orders and the Hirshfeld charges, whose free atoms are spherical, spin-restricted Hartree–Fock ones.", "energies": "Single points on those structures in def2-TZVPD, with no counterpoise correction. ωB97M-V is the main method, and each molecule has the spin that is lowest in it. Open shells are unrestricted, and so is a singlet saddle, pair's complex or molecule with a partly filled d shell, where ωB97X-D3(BJ) finds that lower. Those states were tested for stability only in that functional, from which the others start. The d⁰ molecules of Cr, Ru and Os were tested too, unless a doubt says otherwise, but are taken as open shells only where all four functionals prefer that by 8 kJ/mol or more, since exact exchange favours it. Other singlet molecules are restricted and untested. r²SCAN has no exact exchange, and usually puts barriers too low. Spin–orbit coupling is left out, but for the levels of free O, OH and halogen atoms, which are from separate first-order PBE0 runs in our DFT code.", "thermal_terms": "Ideal gases at 1 bar, of rigid rotors with unscaled harmonic vibrations, each in one conformer. The entropy of modes under about 100 cm⁻¹ is damped by Grimme's formula. All the methods share these terms.", "rates": "Transition-state theory from the free reactants over each saddle, with Eckart's tunnelling. That is in series with their meeting, as hard spheres 5 Å across, and with the products' parting, by detailed balance with such a meeting (or for a single product, with its falling apart at kT/h). They're forward rates, in the limit of high pressure, with any complex in a steady state. An error of 10 kJ/mol changes one eightfold at 300 °C. The shared entropies' error can be tenfold too, and isn't in the spread."}, "known_errors": ["Against measurements on small molecules, ωB97M-V missed three of our five marks. Its reaction enthalpies are off by 7 kJ/mol on average (8%) in 27 cases with no transition metal, which passed, and by 20 (24%) in 14 with one, which missed. Its 16 rates of abstraction are off threefold on average, which passed. Its 12 other rates are off twentyfold, and their changes between like cases by 106%, which missed. The worst are its only two of transition metals: Ti(NMe2)4 with NH3 is ten million times too slow, for no known reason, and Fe(CO)4 with H2, which changes spin, 20,000 times too fast. Its 20 activation energies are off by 7 kJ/mol (42%), which missed. In that order CCSD(T), which lacks that Ti case, is off by 6%, 16%, elevenfold, eightfold and 21%. Four more cases have no calculated rate. Nearly all the rates are of silanes and germanes, and none is of Mo, W, Ru, Rh or Ir, nor of an exchange between centres, a silylation, an addition to an oxo or a transfer of O.", "In 47 random cases with a rate, most of them small, a separate search from other random starts gave one over ten times higher in 1 (2%), by 300,000 times, and over ten times lower in 2.", "DFT refines only the potential's lowest saddle for a stage, unless that fails. ", "No site's model was checked against a measurement on a surface. So a small difference between two sites may be chance."], "molecules": {"Hf(CH3O)(MeCp)2(CH3)": {"spin": "singlet", "reacting_bonds": ["Hf–O 1.95 Å, order 1.03"], "charges_e": ["Hf +0.56"], "dipole_D": 1.67, "symmetry_number": 1}, "B(OH)(OSiH3)2": {"spin": "singlet", "reacting_bonds": ["H–O 0.96 Å, order 0.91"], "dipole_D": 0.68, "symmetry_number": 1}, "Hf(OB(OSiH3)2)(MeCp)2(CH3)": {"spin": "singlet", "reacting_bonds": ["Hf–O 1.99 Å, order 0.86"], "charges_e": ["Hf +0.58"], "dipole_D": 2.27, "symmetry_number": 1}, "CH3OH": {"spin": "singlet", "reacting_bonds": ["H–O 0.96 Å, order 0.98"], "dipole_D": 1.78, "symmetry_number": 1}}, "reaction_enthalpy_at_298_K_kJ_mol": {"ωB97M-V": -25.9, "PW6B95-D3(BJ)": -24.9, "PBE0-D3(BJ)": -24.8, "r²SCAN-D4": -21.0, "range": "4.9 kJ/mol, 20% of their mean size", "signs": "agree"}, "of_which_zero_point_kJ_mol": -0.3, "reaction_entropy_at_298_K_J_mol_K": -30.3, "ωB97M-V_reaction_free_energy_at_1_bar_kJ_mol": {"100 °C": -14.3, "200 °C": -10.9, "300 °C": -7.4, "400 °C": -3.8}, "paths": [{"whole_spin": "singlet", "tries": 224, "path": "The lowest found. A lower one may exist.", "stages": [{"saddle_between": "the reactants' complex and the products' complex, by descents on the potential, whose saddle is like this one", "imaginary_mode_cm-1": "321i", "enthalpy_over_the_free_reactants_at_298_K_kJ_mol": {"ωB97M-V": -8.0, "PW6B95-D3(BJ)": -6.5, "PBE0-D3(BJ)": -6.1, "r²SCAN-D4": -8.7, "range": "2.6 kJ/mol, of values near zero", "signs": "agree"}, "of_which_zero_point_kJ_mol": -1.8, "entropy_at_298_K_J_mol_K": -216.5, "parting": ["Hf–O 2.15 Å, order 0.64", "H–O 1.11 Å, order 0.54"], "forming": ["Hf–O 2.44 Å, order 0.34", "H–O 1.28 Å, order 0.34"], "charge_on_the_first_reactants_atoms_e": 0.11, "structure_Å": "Hf 0.00 0.00 0.00; C -0.50 -2.23 0.05; H -1.11 -2.50 0.93; H -1.05 -2.58 -0.84; H 0.43 -2.83 0.11; C 3.43 -0.41 -0.61; H 3.62 0.33 0.18; H 3.40 -1.41 -0.14; H 4.28 -0.39 -1.31; C 2.14 -0.12 -1.32; C 1.26 -1.07 -1.90; H 1.39 -2.15 -1.87; C 0.16 -0.38 -2.47; H -0.69 -0.84 -2.97; C 0.39 1.01 -2.30; H -0.26 1.82 -2.63; C 1.59 1.17 -1.58; H 2.02 2.12 -1.26; C -1.07 2.06 2.79; H -0.35 1.44 3.34; H -1.93 2.25 3.45; H -0.60 3.03 2.57; C -1.53 1.38 1.53; C -1.55 1.94 0.22; H -1.17 2.92 -0.05; C -2.19 1.01 -0.65; H -2.39 1.15 -1.71; C -2.51 -0.14 0.10; H -2.98 -1.04 -0.27; C -2.09 0.09 1.44; H -2.19 -0.61 2.27; C 0.96 -1.51 2.79; H 1.83 -1.46 3.47; H 0.88 -2.54 2.41; H 0.05 -1.29 3.38; O 1.12 -0.60 1.73; O 1.43 1.57 1.20; H 1.49 0.62 1.77; B 1.77 2.83 1.54; O 1.39 3.87 0.73; Si 1.70 5.48 0.99; H 3.16 5.74 1.04; H 1.10 6.21 -0.15; H 1.08 5.93 2.26; O 2.49 3.12 2.68; Si 3.11 2.06 3.78; H 3.83 2.86 4.80; H 2.02 1.29 4.43; H 4.04 1.11 3.12"}], "lowest_complexes_found": [{"what": "the products' complex", "enthalpy_over_the_free_reactants_at_298_K_kJ_mol": {"ωB97M-V": -59.5, "PW6B95-D3(BJ)": -57.2, "PBE0-D3(BJ)": -57.0, "r²SCAN-D4": -52.4, "range": "7.1 kJ/mol, 13% of their mean size", "signs": "agree"}, "entropy_at_298_K_J_mol_K": -180.2, "parting": ["Hf–O 3.97 Å, order 0.03", "H–O 2.82 Å, order 0.00"], "forming": ["Hf–O 2.00 Å, order 0.83", "H–O 0.97 Å, order 0.94"], "charge_on_the_first_reactants_atoms_e": 0.18}, {"what": "the reactants' complex", "enthalpy_over_the_free_reactants_at_298_K_kJ_mol": {"ωB97M-V": -43.2, "PW6B95-D3(BJ)": -41.5, "PBE0-D3(BJ)": -41.7, "r²SCAN-D4": -41.1, "range": "2.1 kJ/mol, 5% of their mean size", "signs": "agree"}, "entropy_at_298_K_J_mol_K": -196.2, "parting": ["Hf–O 1.99 Å, order 0.83", "H–O 0.98 Å, order 0.83"], "forming": ["Hf–O 3.78 Å, order 0.06", "H–O 1.73 Å, order 0.10"], "charge_on_the_first_reactants_atoms_e": 0.12}]}], "rates": {"°C": [100, 200, 300, 400], "log10_rate_constant_cm3_per_molecule_and_s": {"ωB97M-V": [-16.7, -16.9, -17.0, -17.1], "PW6B95-D3(BJ)": [-16.9, -17.1, -17.1, -17.2], "PBE0-D3(BJ)": [-17.0, -17.1, -17.2, -17.2], "r²SCAN-D4": [-16.6, -16.8, -16.9, -17.0], "range": [0.4, 0.3, 0.3, 0.2]}, "ωB97M-V_log10_chance_per_collision": [-7.1, -7.3, -7.5, -7.5], "ωB97M-V_limited_at_300_°C_by": "a saddle", "ωB97M-V_tunnelling_factor_at_the_highest_saddle": [1.0, 1.0, 1.0, 1.0]}, "doubts": ["Some of these results are doubtful; see the notes after them."], "notes_on_the_results": {"doubts": ["Its highest saddle lies below the free reactants in electronic energy, where transition-state theory overstates the rate. No barrier was sought on the way into the complex before it."]}, "run_times": ["search over shapes, conformers and spins, with the learned potential OrbMol-v2, 2 runs (36 to 43 atoms): 297 to 440 s each on 16 vCPUs (AMD EPYC, Intel Xeon).", "ωB97X-D3(BJ) relaxations and vibrations, and single points in four functionals, in PySCF (36 atoms): 8,254 s on 16 vCPUs (AMD EPYC).", "search over shapes, conformers and spins, with the learned potential OrbMol-v2, 2 runs (6 to 13 atoms): 12 to 47 s each on 4 vCPUs (AMD EPYC).", "ωB97X-D3(BJ) relaxations and vibrations, and single points in four functionals, in PySCF (13 atoms): 347 s on 8 vCPUs (AMD EPYC).", "ωB97X-D3(BJ) relaxations and vibrations, and single points in four functionals, in PySCF (43 atoms): 13,055 s on 32 vCPUs (Intel Xeon).", "ωB97X-D3(BJ) relaxations and vibrations, and single points in four functionals, in PySCF (6 atoms): 31 s on 4 vCPUs (AMD EPYC).", "search for a reaction's path, with the learned potential OrbMol-v2 (49 atoms): 4,188 s on 16 vCPUs (AMD EPYC).", "ωB97X-D3(BJ) saddle search and vibrations, and single points in four functionals, in PySCF (49 atoms): 25,528 s on 32 vCPUs (AMD EPYC).", "ωB97X-D3(BJ) relaxation of a complex, its vibrations, and single points in four functionals, in PySCF, 2 runs (49 atoms): 16,725 to 22,461 s each on 32 vCPUs (AMD EPYC).", "search for a reaction's path, with the learned potential OrbMol-v2 (49 atoms): 2,881 s on 32 vCPUs (AMD EPYC)."]}